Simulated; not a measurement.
{"series": "Adsorption of compounds of C on GaN(0001), with NH₂ on three in four of the top Ga atoms and NH₃ on the rest", "what_changes": "the ligands", "about": "These values are gathered from the members' own records, and the series may have further members that aren't given here. A pair of members is compared in the methods that have both. The methods disagree on it if two put it in opposite orders, each by more than any stated margin, and it's otherwise too close to tell if one is within that margin. Signs are counted likewise. A percentage is null where the mean size is within the margin. Agreement between methods doesn't show that they're right.", "quantities": [{"quantity": "adsorption energy, in eV", "methods_and_checks": ["Plane-wave PAW DFT, with one adsorbate in a periodic slab's cell. A learned potential proposed the poses, r²SCAN+rVV10 relaxed the best, and the other functionals took its lowest structure, which they relaxed again on metals and left as it was elsewhere, so another form may be lower in them. Each value is for the lowest structure found in which the adsorbate stays whole, counted from the clean slab and the free adsorbate, and is negative for binding. A member that reacted in every start, or in effect in its lowest structure, is missing. Reactions weren't searched for and no barrier was calculated, so a member with no remark on a lower product may be only metastable too. Members can also differ in their cell, as each one's coverage shows, and unlike surfaces in their slab's thickness and in how fully they're ended."], "members": [{"member": "CH4", "note": "1.0 per nm²; no bond to the surface; its class is unchecked against measurements", "r²SCAN+rVV10": -0.14, "rev-vdW-DF2": -0.12, "RPBE-D3": -0.15, "HSE06-D3": -0.15, "ωB97M-V": -0.15}, {"member": "CHF3", "note": "1.0 per nm²; no bond to the surface; its class is unchecked against measurements", "r²SCAN+rVV10": -0.26, "rev-vdW-DF2": -0.2, "RPBE-D3": -0.21, "HSE06-D3": -0.21, "ωB97M-V": -0.26}, {"member": "CF4", "note": "1.0 per nm²; no bond to the surface; its class is unchecked against measurements", "r²SCAN+rVV10": -0.22, "rev-vdW-DF2": -0.15, "RPBE-D3": -0.12, "HSE06-D3": -0.14, "ωB97M-V": -0.21}], "agreement": {"margin": 0.05, "all methods": {"on_each_member's_sign": {"agree": 3, "disagree": 0}, "on_each_pair's_order": {"agree": 1, "disagree": 0, "too_close_to_tell": 2}}, "rev-vdW-DF2 against r²SCAN+rVV10": {"on_each_member's_sign": {"agree": 3, "disagree": 0}, "on_each_pair's_order": {"agree": 1, "disagree": 0, "too_close_to_tell": 2}, "mean_difference": 0.05, "mean_absolute_difference_as_percent_of_the_mean_size": 24.2, "mean_absolute_difference_in_changes_between_members_as_percent_of_their_mean_size": 41.7}, "RPBE-D3 against r²SCAN+rVV10": {"on_each_member's_sign": {"agree": 3, "disagree": 0}, "on_each_pair's_order": {"agree": 1, "disagree": 0, "too_close_to_tell": 2}, "mean_difference": 0.0467, "mean_absolute_difference_as_percent_of_the_mean_size": 25.8, "mean_absolute_difference_in_changes_between_members_as_percent_of_their_mean_size": 91.7}, "HSE06-D3 against r²SCAN+rVV10": {"on_each_member's_sign": {"agree": 3, "disagree": 0}, "on_each_pair's_order": {"agree": 1, "disagree": 0, "too_close_to_tell": 2}, "mean_difference": 0.04, "mean_absolute_difference_as_percent_of_the_mean_size": 22.6, "mean_absolute_difference_in_changes_between_members_as_percent_of_their_mean_size": 75.0}, "ωB97M-V against r²SCAN+rVV10": {"on_each_member's_sign": {"agree": 3, "disagree": 0}, "on_each_pair's_order": {"agree": 2, "disagree": 0, "too_close_to_tell": 1}, "mean_difference": 0.0, "mean_absolute_difference_as_percent_of_the_mean_size": 3.2, "mean_absolute_difference_in_changes_between_members_as_percent_of_their_mean_size": 16.7}}}]}